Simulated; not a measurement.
{"property": "cleavage with guests", "host": "Cu", "host_structure": "fcc", "plane": "(1 0 0)", "guest": "Cd on Cu sites", "coverage": "3.92 per nm², which is 1 in 4 of the plane's own cells", "series": ["The cleavage of fcc Cu on (1 0 0), with guests on Cu sites, 1 in 4 cells", "The cleavage of fcc Cu on (1 0 0), with Cd on Cu sites"], "definition": "The guests lie in an ordered sheet at the cut. The work of separation is the energy to part the crystal at a cut, per unit area, and so is the sum of the two new faces' energies. The rigid one moves the two sides apart with no atom relaxed, and the traction is its slope with the opening. The relaxed work's change for each guest is the guest's energy on the new face less that in the crystal, which is the segregation energy in Rice and Wang's theory of embrittlement. A negative one weakens the crystal. The number of guests is fixed, as in a fast fracture, and every cell is neutral. The relaxed work takes them from their lowest form in the crystal to their lowest on a face, and the rigid one parts the crystal as it has relaxed around them. The rigid values are those of one cut. The cut one layer further along, or one that leaves the guests on the other half, can be weaker. Other defects of the same atoms in the crystal, such as an interstitial guest beside a vacancy, weren't searched, and may be lower. The z axis is the plane's normal, so a slab's upper face is (1 0 0).", "method": "r²SCAN in VASP 6.6.1 (a patched build), on 32 sites that are 14.3 Å thick, in a cell of 5.05 × 5.05 Å, with about 12.5 Å of vacuum once they're apart. The learned potential PET-MAD ranked the plane's cuts, of which r²SCAN's lowest was taken, and searched the clean faces for a reconstruction in this cell. It then relaxed the guest from the faces' outermost Cu sites, and from each sort of Cu site in the crystal, in 22 relaxations. r²SCAN relaxed the lowest forms, and every value and structure here is DFT's. In the crystal the plane's lattice and the cell's lean were held, and its height relaxed on the coarser mesh, so the traction at no opening isn't quite zero. The guest was given no moment of its own in its relaxations. Proposed forms in which a layer peels off, or a whole dense plane of a clean face slides onto other sites, were left out, since in a metastable crystal they begin another phase. The slab's middle, with 8 of its atoms, was held as in the crystal. The rest was relaxed on 36 k-points, and the energy is on 121 k-points, with Methfessel–Paxton smearing of 0.3 eV and, where its faces differ, a dipole correction. A relaxation had that only if the slab has a gap and its two vacuum levels differ by over 1 eV. The closed cell has the same points in the plane, and its cut was opened by lengthening its third vector, with fewer points along that as it opens, which can move the curve's tail by up to 3% of the work. All values are from plane waves to 600 eV and the PAW datasets Cu_GW and Cd_GW. Stresses were corrected for the basis's Pulay stress. The clean cells were run without spin. PBEsol, RPBE and r²SCAN+rVV10 repeated the key energies, and the traction at r²SCAN's peak, as single points on its structures, strained to their own lattices, but for r²SCAN+rVV10, which is on r²SCAN's. The other functionals had the starting moments of r²SCAN's magnetic states, and tried no others. Bader's charges are from critic2. Neighbours are listed out to 3.08 Å, or to 1.22 times the nearest one's distance if that is more, and gaps are those on the k-mesh. There is no spin–orbit coupling, zero-point motion or temperature.", "known_errors": "On the cases calculated so far, the main method missed its check against published measurements, most of them taken from abstracts or at second hand: against solutes' measured enthalpies of segregation to elements' surfaces, the sign was right in 63 of 69. The size was off by 85% (0.33 eV) at the median of 30, and typically 1.7 times the measured one, and the order was right in 87% of the pairs whose measurements differ by over 30%. In a few tests, a finer k-mesh, a thicker slab or single points in a second code, our DFT code, moved a guest's change in the relaxed work by about 0.01 eV, or under 1% of its cell's work. A harder search of 9 random cases moved none by over 0.01 eV. Those forms are included, but a face, or a guest on a site, may have a lower one too. The changes in the rigid work and the traction depend far more on the guest's form, and on how it lies to the cut: with N in AlN, two equally low forms give the first as 0.0 and −1.0 eV. ", "change_in_the_relaxed_work_eV_per_guest": {"r2SCAN": -1.06, "PBEsol": -1.02, "RPBE": -0.9, "r2SCAN+rVV10": -1.09}, "agreement_on_that_change": "The methods agree on the sign. They span 0.19 eV, or 19% of their mean size.", "change_in_the_relaxed_work_percent": {"r2SCAN": -19.2, "PBEsol": -17.7, "RPBE": -21.4, "r2SCAN+rVV10": -16.8}, "change_in_the_rigid_work_eV_per_guest": {"r2SCAN": -0.74, "PBEsol": -0.72, "RPBE": -0.61, "r2SCAN+rVV10": -0.76}, "change_in_the_peak_traction_percent": {"r2SCAN": -13.5, "PBEsol": -12.6, "RPBE": -13.7, "r2SCAN+rVV10": -12.5}, "agreement_on_the_traction's_change": "The methods agree on the sign. They span 1.2 percentage points, or 9% of their mean size.", "relaxed_work_of_separation_J_per_m2": {"with_guests": {"r2SCAN": 2.81, "PBEsol": 3.0, "RPBE": 1.956, "r2SCAN+rVV10": 3.39}, "clean": {"r2SCAN": 3.48, "PBEsol": 3.64, "RPBE": 2.49, "r2SCAN+rVV10": 4.07}}, "peak_traction_GPa": {"with_guests": {"r2SCAN": 20.4, "PBEsol": 21.8, "RPBE": 15.7, "r2SCAN+rVV10": 22.1}, "clean": {"r2SCAN": 23.5, "PBEsol": 24.9, "RPBE": 18.2, "r2SCAN+rVV10": 25.2}}, "cut": {"bonds_broken_in_the_cell": "16 Cu–Cu of 2.53 Å", "outermost_atoms": "4 Cu on both faces", "gap_between_its_atomic_planes_ang": 1.79}, "perfect_crystal_r2SCAN": {"space_group": "Fm-3m (225)", "conventional_cell_to_which_the_indices_refer": {"a_ang": 3.573}, "atoms": [{"element": "Cu", "neighbours_ang": "12 Cu at 2.527", "bader_charge_e": 0.0}]}, "guest_in_the_crystal_r2SCAN": {"distance_from_the_cut's_middle_ang": 0.96, "neighbours_ang": "4 Cu at 2.527, 8 Cu at 2.643", "bader_charge_e": 0.19, "expansion_along_the_normal_ang": 0.27, "starts_on_the_coarser_mesh": [{"start": "one of the search's", "ended": "as the one given"}], "structure": {"cell_ang": [[5.053, 0.0, 0.0], [0.0, 5.053, 0.0], [0.0, 0.0, 14.562]], "atoms_ang": ["Cu 1.291 1.291 1.001", "Cu 2.527 2.527 2.814", "Cu 3.793 3.793 4.581", "Cu 5.053 5.053 6.371", "Cu 6.314 6.314 8.160", "Cu 7.580 7.580 9.928", "Cu 8.816 8.816 11.741", "Cu 1.291 3.763 1.001", "Cu 2.527 5.053 2.790", "Cu 3.793 6.314 4.581", "Cu 5.053 7.580 6.371", "Cu 6.314 8.846 8.160", "Cu 7.580 10.107 9.952", "Cu 8.816 11.398 11.741", "Cu 10.107 12.634 13.652", "Cu 3.763 1.291 1.001", "Cu 5.053 2.527 2.790", "Cu 6.314 3.793 4.581", "Cu 7.580 5.053 6.371", "Cu 8.846 6.314 8.160", "Cu 10.107 7.580 9.952", "Cu 11.398 8.816 11.741", "Cu 12.634 10.107 13.652", "Cu 3.763 3.763 1.001", "Cu 5.053 5.053 2.772", "Cu 6.314 6.314 4.581", "Cu 7.580 7.580 6.371", "Cu 8.846 8.846 8.160", "Cu 10.107 10.107 9.970", "Cu 11.398 11.398 11.741", "Cu 12.634 12.634 13.652", "Cd 10.107 10.107 13.652"]}}, "guest_on_a_face_r2SCAN": {"face": "upper", "height_over_the_host's_outermost_atom_ang": 0.49, "neighbours_ang": "4 Cu at 2.581, 2 Cu at 2.871, 2 Cu at 2.884", "bader_charge_e": 0.21, "work_function_eV": {"upper_face": 4.37, "lower_face": 4.54}, "starts_on_the_coarser_mesh": [{"start": "one of the search's", "ended": "as the one given"}], "structure": {"cell_ang": [[5.053, 0.0, 0.0], [0.0, 5.053, 0.0], [0.0, 0.0, 25.0]], "atoms_ang": ["Cu 1.263 1.262 6.288", "Cu 2.527 2.525 8.020", "Cu 3.790 3.789 9.818", "Cu 5.054 5.053 11.610", "Cu 6.317 6.317 13.397", "Cu 7.580 7.581 15.173", "Cu 8.842 8.844 16.971", "Cu 1.263 3.789 6.288", "Cu 2.527 5.052 8.019", "Cu 3.790 6.316 9.818", "Cu 5.054 7.580 11.610", "Cu 6.317 8.844 13.397", "Cu 7.580 10.108 15.191", "Cu 8.843 11.373 16.975", "Cu 10.107 12.645 18.700", "Cu 3.790 1.262 6.288", "Cu 5.054 2.525 8.019", "Cu 6.317 3.789 9.818", "Cu 7.580 5.053 11.610", "Cu 8.844 6.317 13.397", "Cu 10.107 7.580 15.191", "Cu 11.372 8.844 16.971", "Cu 12.634 10.101 18.700", "Cu 3.790 3.789 6.288", "Cu 5.054 5.052 8.019", "Cu 6.317 6.316 9.818", "Cu 7.580 7.580 11.610", "Cu 8.844 8.844 13.397", "Cu 10.107 10.108 15.193", "Cu 11.371 11.373 16.975", "Cu 12.634 12.630 18.735", "Cd 10.107 10.119 19.227"]}}, "clean_slab_r2SCAN": {"work_function_eV": 4.56, "largest_move_from_the_crystal's_sites_ang": 0.03}, "rigid_opening_with_guests_r2SCAN": {"columns": ["opening_ang", "energy_J_per_m2", "traction_GPa"], "rows": ["0 | 0.0 | 0.14", "0.25 | 0.222 | 15.6", "0.45 | 0.586 | 19.9", "0.56 | 0.808 | 20.4", "0.65 | 0.99 | 20.1", "0.9 | 1.466 | 17.8", "1.4 | 2.178 | 11.0", "2.2 | 2.744 | 4.06", "apart | 3.046 | –"]}, "rigid_opening_clean_r2SCAN": {"columns": ["opening_ang", "energy_J_per_m2", "traction_GPa"], "rows": ["0 | 0.0 | 0.1", "0.25 | 0.249 | 17.7", "0.45 | 0.664 | 22.7", "0.58 | 0.967 | 23.5", "0.65 | 1.13 | 23.3", "0.9 | 1.684 | 20.7", "1.4 | 2.515 | 12.8", "2.2 | 3.167 | 4.8", "apart | 3.513 | –"]}, "run_times": ["r²SCAN relaxation of the crystal, in VASP (1 atoms): 227 s on 16 vCPUs (AMD EPYC).", "a search of cuts and their faces on the learned potential PET-MAD (8 atoms): 60 s on 16 vCPUs (AMD EPYC).", "r²SCAN relaxation of a slab, in VASP (8 atoms): 139 s on 16 vCPUs (AMD EPYC).", "r²SCAN relaxation of a slab, from a shake, in VASP (8 atoms): 301 s on 16 vCPUs (AMD EPYC).", "a search of faces in a wider cell on the learned potential PET-MAD (32 atoms): 388 s on 16 vCPUs (AMD EPYC).", "r²SCAN relaxation of a slab, in VASP, 2 runs (32 atoms): 688 to 767 s each on 32 vCPUs (AMD EPYC).", "r²SCAN relaxation of a slab, from a shake, in VASP (32 atoms): 2,096 s on 32 vCPUs (AMD EPYC).", "a search of a guest's sites on the learned potential PET-MAD (32 atoms): 87 s on 16 vCPUs (Intel Xeon).", "r²SCAN single point of the closed cell, in VASP, 3 runs (32 atoms): 682 to 894 s each on 32 vCPUs (AMD EPYC).", "r²SCAN single point of a slab, in VASP, 4 runs (32 atoms): 613 to 2,199 s each on 32 vCPUs (AMD EPYC).", "r²SCAN single point of a partly opened cut, in VASP, 14 runs (32 atoms): 348 to 800 s each on 32 vCPUs (AMD EPYC, Intel Xeon).", "PBEsol relaxation of the crystal, in VASP (1 atoms): 38 s on 16 vCPUs (AMD EPYC).", "PBEsol single point of the closed cell, in VASP, 2 runs (32 atoms): 410 to 482 s each on 32 vCPUs (AMD EPYC).", "PBEsol single point of a slab, in VASP, 4 runs (32 atoms): 492 to 1,178 s each on 32 vCPUs (AMD EPYC).", "PBEsol single point of a partly opened cut, in VASP, 2 runs (32 atoms): 313 to 432 s each on 32 vCPUs (AMD EPYC, Intel Xeon).", "RPBE relaxation of the crystal, in VASP (1 atoms): 43 s on 16 vCPUs (AMD EPYC).", "RPBE single point of the closed cell, in VASP, 2 runs (32 atoms): 410 to 688 s each on 32 vCPUs (AMD EPYC).", "RPBE single point of a slab, in VASP, 4 runs (32 atoms): 540 to 1,049 s each on 32 vCPUs (AMD EPYC).", "RPBE single point of a partly opened cut, in VASP, 2 runs (32 atoms): 307 to 612 s each on 32 vCPUs (AMD EPYC, Intel Xeon).", "r²SCAN+rVV10 single point of the closed cell, in VASP, 2 runs (32 atoms): 530 to 829 s each on 32 vCPUs (AMD EPYC, Intel Xeon).", "r²SCAN+rVV10 single point of a slab, in VASP, 4 runs (32 atoms): 818 to 1,908 s each on 32 vCPUs (AMD EPYC, Intel Xeon).", "r²SCAN+rVV10 single point of a partly opened cut, in VASP, 2 runs (32 atoms): 493 to 972 s each on 32 vCPUs (AMD EPYC).", "r²SCAN relaxation of the crystal with its guest, in VASP (32 atoms): 708 s on 32 vCPUs (AMD EPYC)."]}